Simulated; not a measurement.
{"formula": "Ta2PdS5", "space_group": "C2/m", "property": "Bader charges", "method": {"name": "r²SCAN, with Bader's analysis of the density", "program": "our DFT code", "known_error": "In our tests on over 100 crystals, our DFT code's and VASP's mean charges of an element differed by 0.01 e in the median, and by about 0.3 e at most, in perchlorates, where our DFT code's match a calculation with all the electrons."}, "notes": ["Sites are numbered by element in the order of the structure's list, and are given only where an element's atoms differ by 0.05 e or more.", "A Bader charge is not an oxidation state: in a salt it's usually smaller, and in an alloy it also counts how the atoms share the space.", "Our own script averages the atoms' charges, and gives any maximum of the density on a bond between two like atoms of a non-metal or metalloid to those atoms.", "Electrons between the atoms, as in an electride, count as an atom's unless the density has a maximum there.", "The values leave out spin–orbit coupling."], "caution": "The crystal's structure or ground state is in some doubt; see the notes after the results.", "values": {"mean_charges_e": {"Pd": 0.3, "Ta": 1.91, "S": -0.82}, "charges_of_unlike_sites_e": {"Ta1": 1.88, "Ta2": 1.94, "S1": -0.73, "S2": -0.73, "S3": -0.92, "S4": -0.81, "S5": -0.92}, "mean_basin_volumes_Å3": {"Pd": 17.4, "Ta": 12.2, "S": 22.4}}, "structure": {"cell": {"a": 12.497, "b": 3.298, "c": 15.737, "beta": 108.23}, "sites": [["Pd", "2a", 0, 0, 0], ["Pd", "2c", 0, 0, 0.5], ["Ta", "4i", 0.1443, 0, 0.3759], ["Ta", "4i", 0.4312, 0, 0.817], ["S", "4i", 0.0799, 0, 0.8839], ["S", "4i", 0.1686, 0, 0.1189], ["S", "4i", 0.2567, 0, 0.6893], ["S", "4i", 0.3526, 0, 0.4975], ["S", "4i", 0.4929, 0, 0.3094]], "relaxed_in": "r²SCAN", "starting_structure": "a guess, made by putting other elements into another crystal's structure, and relaxing or resizing it with learned potentials"}, "ground_state": {"method": "r²SCAN", "program": "our DFT code", "energy_above_hull_meV_per_atom": 3, "magnetic_order": "none"}, "notes_on_the_results": {"notes": ["The remaining notes are on the crystal's structure and ground state.", "Learned potentials relaxed some other structures of this formula and put them higher, and DFT didn't calculate them, so one may still be lower."]}, "run_times": {"this_property": ["Our DFT code, r²SCAN single point with Bader charges (16 atoms, 375 k-points): 22 s on 16 vCPUs (AMD EPYC)."]}}